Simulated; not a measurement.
{"reaction": "Mo(acac)3 + HCl → Mo(acac)2Cl + Hacac", "what": "Protolysis in the gas: the Cl of HCl takes the place of acac on Mo, and that leaves with its H.", "abbreviations": {"Hacac": "acetylacetone (enol), C5H8O2", "acac": "acetylacetonate, C5H7O2"}, "about": "One reaction of two uncharged molecules in the gas. The first is a precursor for atomic layer or chemical vapour deposition, a fragment of one or the product of its earlier exchanges, and the other a co-reactant, etchant, by-product or radical that it may meet. Such reactions run where doses overlap, and are only analogues of those on a surface. The reaction was listed by rule, so the same pair may react faster in another way, and its molecules may never have been made. Each is taken as a monomer, though some, such as BH3 and many of Al's, dimerise. Formulas show which atoms are joined, and no multiple bonds.", "method": {"program": "PySCF 2.15.1, in Gaussian basis sets with density fitting. Elements beyond Kr have scalar-relativistic core potentials, and lighter ones no relativity.", "search": "The learned potential OrbMol-v2 searched each molecule's shapes, conformers and spins. It sought the path from random guesses with the bonds half made, and by drawing the free molecules together, and followed each saddle down on both sides. Isomers of one complex are taken to interconvert freely.", "structures": "The lowest few forms of each molecule and the lowest path's saddles were relaxed in ωB97X-D3(BJ), in def2-TZVP with def2-SVP on C and H. So were that path's intermediates, and the reactants' complex and the deepest one where the potential binds them by over 34 kJ/mol, in one whole spin. That functional also gave the harmonic vibrations (by finite differences), the dipoles, the Mayer bond orders and the Hirshfeld charges, whose free atoms are spherical, spin-restricted Hartree–Fock ones.", "energies": "Single points on those structures in def2-TZVPD, with no counterpoise correction. ωB97M-V is the main method, and each molecule has the spin that is lowest in it. Open shells are unrestricted, and so is a singlet saddle, pair's complex or molecule with a partly filled d shell, where ωB97X-D3(BJ) finds that lower. Those states were tested for stability only in that functional, from which the others start. The d⁰ molecules of Cr, Ru and Os were tested too, unless a doubt says otherwise, but are taken as open shells only where all four functionals prefer that by 8 kJ/mol or more, since exact exchange favours it. Other singlet molecules are restricted and untested. r²SCAN has no exact exchange, and usually puts barriers too low. Spin–orbit coupling is left out, but for the levels of free O, OH and halogen atoms, which are from separate first-order PBE0 runs in our DFT code.", "thermal_terms": "Ideal gases at 1 bar, of rigid rotors with unscaled harmonic vibrations, each in one conformer. The entropy of modes under about 100 cm⁻¹ is damped by Grimme's formula. All the methods share these terms."}, "known_errors": ["Against measurements on small molecules, ωB97M-V missed three of our five marks. Its reaction enthalpies are off by 7 kJ/mol on average (8%) in 27 cases with no transition metal, which passed, and by 20 (24%) in 14 with one, which missed. Its 16 rates of abstraction are off threefold on average, which passed. Its 12 other rates are off twentyfold, and their changes between like cases by 106%, which missed. The worst are its only two of transition metals: Ti(NMe2)4 with NH3 is ten million times too slow, for no known reason, and Fe(CO)4 with H2, which changes spin, 20,000 times too fast. Its 20 activation energies are off by 7 kJ/mol (42%), which missed. In that order CCSD(T), which lacks that Ti case, is off by 6%, 16%, elevenfold, eightfold and 21%. Four more cases have no calculated rate. Nearly all the rates are of silanes and germanes, and none is of Mo, W, Ru, Rh or Ir, nor of an exchange between centres, a silylation, an addition to an oxo or a transfer of O.", "In 47 random cases with a rate, most of them small, a separate search from other random starts gave one over ten times higher in 1 (2%), by 300,000 times, and over ten times lower in 2.", "DFT refines only the potential's lowest saddle for a stage, unless that fails. "], "molecules": {"Mo(acac)3": {"spin": "quartet", "reacting_bonds": ["Mo–O 2.08 Å, order 0.48; summed over that group's 2 donor atoms, 0.97"], "charges_e": ["Mo +0.62"], "dipole_D": 0.01, "symmetry_number": 6}, "HCl": {"spin": "singlet", "reacting_bonds": ["H–Cl 1.28 Å, order 0.99"], "dipole_D": 1.26, "symmetry_number": 1}, "Mo(acac)2Cl": {"spin": "quartet", "reacting_bonds": ["Mo–Cl 2.30 Å, order 1.00"], "charges_e": ["Mo +0.63"], "dipole_D": 3.18, "symmetry_number": 2}, "Hacac": {"spin": "singlet", "reacting_bonds": ["H–O 1.01 Å, order 0.86"], "dipole_D": 3.23, "symmetry_number": 1}}, "reaction_enthalpy_at_298_K_kJ_mol": {"ωB97M-V": 81.4, "PW6B95-D3(BJ)": 71.8, "PBE0-D3(BJ)": 68.1, "r²SCAN-D4": 85.0, "range": "16.9 kJ/mol, 22% of their mean size", "signs": "agree"}, "of_which_zero_point_kJ_mol": 11.7, "reaction_entropy_at_298_K_J_mol_K": 51.4, "ωB97M-V_reaction_free_energy_at_1_bar_kJ_mol": {"100 °C": 61.8, "200 °C": 56.3, "300 °C": 50.9, "400 °C": 45.6}, "paths": [{"whole_spin": "quartet", "tries": 208, "path": "The lowest found, which DFT didn't confirm whole, so it has no rate. A lower one may exist.", "stages": [{"no_saddle_in_DFT": "The potential has one between the reactants' complex and the products' complex. Its run crashed, or ran out of time or memory."}], "lowest_complexes_found": [{"what": "the products' complex", "enthalpy_over_the_free_reactants_at_298_K_kJ_mol": {"ωB97M-V": -36.7, "PW6B95-D3(BJ)": -38.8, "PBE0-D3(BJ)": -44.8, "r²SCAN-D4": -35.5, "range": "9.3 kJ/mol, 24% of their mean size", "signs": "agree"}, "entropy_at_298_K_J_mol_K": -128.8, "parting": ["Mo–O 2.16 Å, order 0.24", "H–Cl 4.36 Å, order 0.00"], "forming": ["Mo–Cl 2.39 Å, order 0.86", "H–O 0.99 Å, order 0.90"], "charge_on_the_first_reactants_atoms_e": 0.22, "spin_on_them": 2.88}, {"what": "the reactants' complex", "enthalpy_over_the_free_reactants_at_298_K_kJ_mol": {"ωB97M-V": -33.4, "PW6B95-D3(BJ)": -31.7, "PBE0-D3(BJ)": -36.3, "r²SCAN-D4": -35.6, "range": "4.6 kJ/mol, 13% of their mean size", "signs": "agree"}, "entropy_at_298_K_J_mol_K": -124.6, "parting": ["Mo–O 2.08 Å, order 0.47; summed over that group's 2 donor atoms, 0.85", "H–Cl 1.31 Å, order 0.91"], "forming": ["Mo–Cl 4.40 Å, order 0.00", "H–O 1.78 Å, order 0.04"], "charge_on_the_first_reactants_atoms_e": 0.07, "spin_on_them": 2.99}]}], "run_times": ["search over shapes, conformers and spins, with the learned potential OrbMol-v2, 2 runs (30 to 43 atoms): 187 to 189 s each on 16 vCPUs (AMD EPYC, Intel Xeon).", "ωB97X-D3(BJ) relaxations and vibrations, and single points in four functionals, in PySCF (43 atoms): 56,734 s on 32 vCPUs (AMD EPYC).", "search over shapes, conformers and spins, with the learned potential OrbMol-v2, 2 runs (2 to 15 atoms): 10 to 67 s each on 4 vCPUs (AMD EPYC).", "ωB97X-D3(BJ) relaxations and vibrations, and single points in four functionals, in PySCF (2 atoms): 8 s on 4 vCPUs (AMD EPYC).", "ωB97X-D3(BJ) relaxations and vibrations, and single points in four functionals, in PySCF (30 atoms): 16,879 s on 16 vCPUs (Intel Xeon).", "ωB97X-D3(BJ) relaxations and vibrations, and single points in four functionals, in PySCF (15 atoms): 399 s on 8 vCPUs (AMD EPYC).", "search for a reaction's path, with the learned potential OrbMol-v2 (45 atoms): 3,185 s on 16 vCPUs (AMD EPYC).", "a saddle search in PySCF, with no result as it passed its time limit: 60,004 s on 32 vCPUs (Intel Xeon).", "ωB97X-D3(BJ) relaxation of a complex, its vibrations, and single points in four functionals, in PySCF, 2 runs (45 atoms): 41,879 to 45,404 s each on 32 vCPUs (AMD EPYC).", "a repeat in ωB97X-V in PySCF, with no result as it passed its time limit: 60,004 s on 32 vCPUs (AMD EPYC).", "search for a reaction's path, with the learned potential OrbMol-v2 (45 atoms): 1,502 s on 32 vCPUs (Intel Xeon)."]}